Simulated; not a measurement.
{"series": "The ideal strength of bcc crystals in tension along [2 1 1]", "what_changes": "the crystal", "about": "These values are gathered from the members' own records, and the series may have further members that aren't given here. A pair of members is compared in the methods that have both. The methods disagree on it if two put it in opposite orders, each by more than any stated margin, and it's otherwise too close to tell if one is within that margin. Signs are counted likewise. A percentage is null where the mean size is within the margin. Agreement between methods doesn't show that they're right.", "quantities": [{"quantity": "the peak stress, in GPa", "methods_and_checks": ["The ideal strength is the first peak of the true stress against the engineering strain, along a path that keeps the cell's periodicity and the symmetry that the load leaves. It is an upper bound for a crystal with no defects, and real ones usually fail far below it. Each functional followed its own path in VASP 6.6.1 (a patched build). On the cases calculated so far, the main method missed its check against published measurements, most of them taken from abstracts or at second hand: the limit in tension should be at least the strength of the best whiskers, nanowires and sheets, and was 2.4 times that at the median of 31 axes. But it was over 10% below in 5, mostly fcc metals along [1 1 0], whose measurements are themselves doubtful. Over all, the order was right in 84% of the pairs whose measurements differ by over 30%."], "members": [{"member": "bcc Mo", "r2SCAN": 28.2, "PBEsol": 28.5, "RPBE": 25.5}, {"member": "bcc Ta", "r2SCAN": 15.1, "PBEsol": 16.3, "RPBE": 13.9}, {"member": "bcc W", "r2SCAN": 32.1, "PBEsol": 31.5, "RPBE": 28.4}], "agreement": {"margin": 0.2, "all methods": {"on_each_member's_sign": {"agree": 3, "disagree": 0}, "on_each_pair's_order": {"agree": 3, "disagree": 0}}, "PBEsol against r2SCAN": {"on_each_member's_sign": {"agree": 3, "disagree": 0}, "on_each_pair's_order": {"agree": 3, "disagree": 0}, "mean_difference": 0.3, "mean_absolute_difference_as_percent_of_the_mean_size": 2.8, "mean_absolute_difference_in_changes_between_members_as_percent_of_their_mean_size": 10.6}, "RPBE against r2SCAN": {"on_each_member's_sign": {"agree": 3, "disagree": 0}, "on_each_pair's_order": {"agree": 3, "disagree": 0}, "mean_difference": -2.53, "mean_absolute_difference_as_percent_of_the_mean_size": 10.1, "mean_absolute_difference_in_changes_between_members_as_percent_of_their_mean_size": 14.7}}}, {"quantity": "the strain at the peak, in per cent", "methods_and_checks": ["The ideal strength is the first peak of the true stress against the engineering strain, along a path that keeps the cell's periodicity and the symmetry that the load leaves. It is an upper bound for a crystal with no defects, and real ones usually fail far below it. Each functional followed its own path in VASP 6.6.1 (a patched build). On the cases calculated so far, the main method missed its check against published measurements, most of them taken from abstracts or at second hand: the limit in tension should be at least the strength of the best whiskers, nanowires and sheets, and was 2.4 times that at the median of 31 axes. But it was over 10% below in 5, mostly fcc metals along [1 1 0], whose measurements are themselves doubtful. Over all, the order was right in 84% of the pairs whose measurements differ by over 30%."], "members": [{"member": "bcc Mo", "r2SCAN": 20.0, "PBEsol": 19.1, "RPBE": 19.2}, {"member": "bcc Ta", "r2SCAN": 16.2, "PBEsol": 17.5, "RPBE": 16.2}, {"member": "bcc W", "r2SCAN": 16.2, "PBEsol": 15.8, "RPBE": 15.0}], "agreement": {"margin": 2.0, "all methods": {"on_each_member's_sign": {"agree": 3, "disagree": 0}, "on_each_pair's_order": {"agree": 1, "disagree": 0, "too_close_to_tell": 2}}, "PBEsol against r2SCAN": {"on_each_member's_sign": {"agree": 3, "disagree": 0}, "on_each_pair's_order": {"agree": 1, "disagree": 0, "too_close_to_tell": 2}, "mean_difference": 0.0, "mean_absolute_difference_as_percent_of_the_mean_size": 5.0, "mean_absolute_difference_in_changes_between_members_as_percent_of_their_mean_size": 57.9}, "RPBE against r2SCAN": {"on_each_member's_sign": {"agree": 3, "disagree": 0}, "on_each_pair's_order": {"agree": 2, "disagree": 0, "too_close_to_tell": 1}, "mean_difference": -0.667, "mean_absolute_difference_as_percent_of_the_mean_size": 3.8, "mean_absolute_difference_in_changes_between_members_as_percent_of_their_mean_size": 31.6}}}]}